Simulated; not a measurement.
{"formula": "Ca2Pd3Pt", "space_group": "R-3m", "property": "Bader charges", "method": {"name": "r²SCAN, with Bader's analysis of the density", "program": "our DFT code", "known_error": "In our tests on over 100 crystals, our DFT code's and VASP's mean charges of an element differed by 0.01 e in the median, and by about 0.3 e at most, in perchlorates, where our DFT code's match a calculation with all the electrons."}, "notes": ["A Bader charge is not an oxidation state: in a salt it's usually smaller, and in an alloy it also counts how the atoms share the space.", "Our own script averages the atoms' charges, and gives any maximum of the density on a bond between two like atoms of a non-metal or metalloid to those atoms.", "Electrons between the atoms, as in an electride, count as an atom's unless the density has a maximum there.", "The values leave out spin–orbit coupling."], "values": {"mean_charges_e": {"Ca": 1.39, "Pd": -0.6, "Pt": -0.98}, "mean_basin_volumes_Å3": {"Ca": 13.4, "Pd": 20.6, "Pt": 23.8}}, "structure": {"cell": {"a": 5.413, "c": 13.291}, "sites": [["Ca", "6c", 0, 0, 0.3742], ["Pd", "9d", 0.5, 0, 0.5], ["Pt", "3a", 0, 0, 0]], "relaxed_in": "r²SCAN", "starting_structure": "a guess, made by putting other elements into another crystal's structure, and relaxing or resizing it with learned potentials"}, "ground_state": {"method": "r²SCAN", "program": "our DFT code", "energy_above_hull_meV_per_atom": 0, "magnetic_order": "none"}, "run_times": {"this_property": ["Our DFT code, r²SCAN single point with Bader charges (6 atoms, 9×9×9 k-mesh): 18 s on 4 vCPUs (AMD EPYC)."]}}